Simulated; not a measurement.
{"series": "The 180° wall on (10-10), the zigzag inversion boundary IDB*, in GaN, on its own relaxed lattice, with a defect at (0.333, 0.667, 0) of the non-polar parent's cell, in a supercell of 216 sites", "what_changes": "the defect", "about": "These values are gathered from the members' own records, and the series may have further members that aren't given here. A pair of members is compared in the methods that have both. The methods disagree on it if two put it in opposite orders, each by more than any stated margin, and it's otherwise too close to tell if one is within that margin. Signs are counted likewise. A percentage is null where the mean size is within the margin. Agreement between methods doesn't show that they're right.", "quantities": [{"quantity": "the defect's binding energy to the wall, in eV", "methods_and_checks": ["Plane-wave PAW DFT at 0 K in the DFT code. The structures are r²SCAN+rVV10's, and the other methods are single points on those, scaled to their own lattices. No measured binding energy was found. In cells of 1.5 to 2.25 times the area, those of 54 cases in wurtzites changed on average by 7% of their mean size (one more took another form), three in PbTiO₃ by 27% and nine in HfO₂ by 23%."], "members": [{"member": "Al in place of Ga, neutral", "r²SCAN+rVV10": 0.059, "r²SCAN": 0.058, "PBEsol": 0.051, "LDA": 0.053, "HSE06": 0.054}, {"member": "B in place of Ga, neutral", "r²SCAN+rVV10": 0.175, "r²SCAN": 0.181, "PBEsol": 0.171, "LDA": 0.178, "HSE06": 0.19}, {"member": "Be in place of Ga, with a charge of −1", "r²SCAN+rVV10": 0.146, "r²SCAN": 0.148, "PBEsol": 0.131, "LDA": 0.138, "HSE06": 0.152}, {"member": "Ca in place of Ga, with a charge of −1", "r²SCAN+rVV10": 0.21, "r²SCAN": 0.195, "PBEsol": 0.195, "LDA": 0.216, "HSE06": 0.188}, {"member": "Cr in place of Ga, neutral", "note": "In LDA the filled and empty levels of one structure lie only 0.08 eV apart, so its charges may not be where they are named.", "r²SCAN+rVV10": 0.266, "r²SCAN": 0.263, "PBEsol": 0.266, "LDA": 0.285, "HSE06": 0.269}, {"member": "Fe in place of Ga, neutral", "r²SCAN+rVV10": 0.073, "r²SCAN": 0.072, "PBEsol": 0.076, "LDA": 0.085, "HSE06": 0.067}, {"member": "Gd in place of Ga, neutral", "r²SCAN+rVV10": 0.126, "r²SCAN": 0.112, "PBEsol": 0.12, "LDA": 0.139, "HSE06": 0.116}, {"member": "Ge in place of Ga, with a charge of +1", "r²SCAN+rVV10": 0.106, "r²SCAN": 0.105, "PBEsol": 0.1, "LDA": 0.104, "HSE06": 0.105}, {"member": "Hf in place of Ga, with a charge of +1", "r²SCAN+rVV10": 0.081, "r²SCAN": 0.081, "PBEsol": 0.082, "LDA": 0.082, "HSE06": 0.08}, {"member": "In in place of Ga, neutral", "r²SCAN+rVV10": 0.007, "r²SCAN": 0.008, "PBEsol": 0.007, "LDA": 0.007, "HSE06": 0.007}, {"member": "La in place of Ga, neutral", "r²SCAN+rVV10": 0.147, "r²SCAN": 0.133, "PBEsol": 0.159, "LDA": 0.178, "HSE06": 0.131}, {"member": "Lu in place of Ga, neutral", "r²SCAN+rVV10": 0.096, "r²SCAN": 0.086, "PBEsol": 0.091, "LDA": 0.106, "HSE06": 0.096}, {"member": "Mg in place of Ga, with a charge of −1", "r²SCAN+rVV10": 0.101, "r²SCAN": 0.095, "PBEsol": 0.091, "LDA": 0.104, "HSE06": 0.095}, {"member": "Nb in place of Ga, with a charge of +2", "r²SCAN+rVV10": 0.203, "r²SCAN": 0.2, "PBEsol": 0.2, "LDA": 0.203, "HSE06": 0.202}, {"member": "Sc in place of Ga, neutral", "r²SCAN+rVV10": 0.123, "r²SCAN": 0.115, "PBEsol": 0.12, "LDA": 0.138, "HSE06": 0.112}, {"member": "Si in place of Ga, with a charge of +1", "r²SCAN+rVV10": 0.185, "r²SCAN": 0.183, "PBEsol": 0.175, "LDA": 0.181, "HSE06": 0.179}, {"member": "Ta in place of Ga, with a charge of +2", "r²SCAN+rVV10": 0.204, "r²SCAN": 0.202, "PBEsol": 0.199, "LDA": 0.204, "HSE06": 0.2}, {"member": "Ti in place of Ga, with a charge of +1", "r²SCAN+rVV10": 0.138, "r²SCAN": 0.137, "PBEsol": 0.14, "LDA": 0.141, "HSE06": 0.14}, {"member": "Y in place of Ga, neutral", "r²SCAN+rVV10": 0.155, "r²SCAN": 0.14, "PBEsol": 0.145, "LDA": 0.166, "HSE06": 0.141}, {"member": "Yb in place of Ga, neutral", "r²SCAN+rVV10": 0.112, "r²SCAN": 0.1, "PBEsol": 0.106, "LDA": 0.123, "HSE06": 0.105}, {"member": "Zn in place of Ga, with a charge of −1", "r²SCAN+rVV10": 0.063, "r²SCAN": 0.061, "PBEsol": 0.053, "LDA": 0.057, "HSE06": 0.063}, {"member": "Zr in place of Ga, with a charge of +1", "r²SCAN+rVV10": 0.077, "r²SCAN": 0.072, "PBEsol": 0.079, "LDA": 0.095, "HSE06": 0.075}, {"member": "a vacancy of Ga, with a charge of −3", "r²SCAN+rVV10": 0.64, "r²SCAN": 0.616, "PBEsol": 0.614, "LDA": 0.64, "HSE06": 0.619}], "agreement": {"margin": 0.02, "all methods": {"on_each_member's_sign": {"agree": 22, "disagree": 0, "too_close_to_tell": 1}, "on_each_pair's_order": {"agree": 191, "disagree": 1, "too_close_to_tell": 61}}, "r²SCAN against r²SCAN+rVV10": {"on_each_member's_sign": {"agree": 22, "disagree": 0, "too_close_to_tell": 1}, "on_each_pair's_order": {"agree": 206, "disagree": 0, "too_close_to_tell": 47}, "mean_difference": -0.00565, "mean_absolute_difference_as_percent_of_the_mean_size": 4.2, "mean_absolute_difference_in_changes_between_members_as_percent_of_their_mean_size": 7.3}, "PBEsol against r²SCAN+rVV10": {"on_each_member's_sign": {"agree": 22, "disagree": 0, "too_close_to_tell": 1}, "on_each_pair's_order": {"agree": 206, "disagree": 0, "too_close_to_tell": 47}, "mean_difference": -0.0053, "mean_absolute_difference_as_percent_of_the_mean_size": 4.6, "mean_absolute_difference_in_changes_between_members_as_percent_of_their_mean_size": 7.8}, "LDA against r²SCAN+rVV10": {"on_each_member's_sign": {"agree": 22, "disagree": 0, "too_close_to_tell": 1}, "on_each_pair's_order": {"agree": 204, "disagree": 0, "too_close_to_tell": 49}, "mean_difference": 0.00565, "mean_absolute_difference_as_percent_of_the_mean_size": 5.2, "mean_absolute_difference_in_changes_between_members_as_percent_of_their_mean_size": 9.9}, "HSE06 against r²SCAN+rVV10": {"on_each_member's_sign": {"agree": 22, "disagree": 0, "too_close_to_tell": 1}, "on_each_pair's_order": {"agree": 204, "disagree": 0, "too_close_to_tell": 49}, "mean_difference": -0.00465, "mean_absolute_difference_as_percent_of_the_mean_size": 4.6, "mean_absolute_difference_in_changes_between_members_as_percent_of_their_mean_size": 8.7}}}, {"quantity": "the barrier of the step through the defect, as the mean of its two directions, less the clean wall's, in eV", "methods_and_checks": ["Plane-wave PAW DFT at 0 K in the DFT code. The structures are r²SCAN+rVV10's, and the other methods are single points on those, scaled to their own lattices. These barriers are for a periodic cell, and none has been checked against a measurement. In AlN eight defects' effects on one changed by 100% of their mean size, on average, in a cell of twice the area. The wall was held flat, so that all the rows of atoms in one plane reverse together. A wall that moves row by row meets lower barriers."], "members": [{"member": "Al in place of Ga, neutral", "r²SCAN+rVV10": 0.091, "r²SCAN": 0.089, "PBEsol": 0.057, "LDA": 0.053, "HSE06": 0.08}, {"member": "B in place of Ga, neutral", "r²SCAN+rVV10": -0.23, "r²SCAN": -0.245, "PBEsol": -0.215, "LDA": -0.215, "HSE06": -0.249}, {"member": "Be in place of Ga, with a charge of −1", "r²SCAN+rVV10": -0.123, "r²SCAN": -0.131, "PBEsol": -0.116, "LDA": -0.128, "HSE06": -0.141}, {"member": "Ca in place of Ga, with a charge of −1", "r²SCAN+rVV10": 0.134, "r²SCAN": 0.158, "PBEsol": 0.112, "LDA": 0.08, "HSE06": 0.18}, {"member": "Cr in place of Ga, neutral", "note": "In LDA the filled and empty levels of one structure lie only 0.08 eV apart, so its charges may not be where they are named.", "r²SCAN+rVV10": -0.271, "r²SCAN": -0.264, "PBEsol": -0.28, "LDA": -0.298, "HSE06": -0.245}, {"member": "Fe in place of Ga, neutral", "r²SCAN+rVV10": -0.165, "r²SCAN": -0.163, "PBEsol": -0.21, "LDA": -0.226, "HSE06": -0.148}, {"member": "Gd in place of Ga, neutral", "r²SCAN+rVV10": 0.063, "r²SCAN": 0.075, "PBEsol": 0.021, "LDA": 0.014, "HSE06": 0.088}, {"member": "Ge in place of Ga, with a charge of +1", "r²SCAN+rVV10": 0.194, "r²SCAN": 0.197, "PBEsol": 0.133, "LDA": 0.131, "HSE06": 0.213}, {"member": "Hf in place of Ga, with a charge of +1", "r²SCAN+rVV10": -0.402, "r²SCAN": -0.4, "PBEsol": -0.414, "LDA": -0.429, "HSE06": -0.407}, {"member": "In in place of Ga, neutral", "r²SCAN+rVV10": 0.166, "r²SCAN": 0.173, "PBEsol": 0.156, "LDA": 0.16, "HSE06": 0.175}, {"member": "La in place of Ga, neutral", "r²SCAN+rVV10": 0.179, "r²SCAN": 0.192, "PBEsol": 0.118, "LDA": 0.121, "HSE06": 0.199}, {"member": "Lu in place of Ga, neutral", "r²SCAN+rVV10": -0.013, "r²SCAN": -0.001, "PBEsol": -0.04, "LDA": -0.052, "HSE06": 0.017}, {"member": "Mg in place of Ga, with a charge of −1", "r²SCAN+rVV10": 0.034, "r²SCAN": 0.042, "PBEsol": 0.034, "LDA": 0.016, "HSE06": 0.044}, {"member": "Nb in place of Ga, with a charge of +2", "r²SCAN+rVV10": -0.617, "r²SCAN": -0.603, "PBEsol": -0.628, "LDA": -0.682, "HSE06": -0.614}, {"member": "Sc in place of Ga, neutral", "r²SCAN+rVV10": -0.115, "r²SCAN": -0.107, "PBEsol": -0.138, "LDA": -0.152, "HSE06": -0.102}, {"member": "Si in place of Ga, with a charge of +1", "r²SCAN+rVV10": 0.457, "r²SCAN": 0.459, "PBEsol": 0.348, "LDA": 0.345, "HSE06": 0.459}, {"member": "Ta in place of Ga, with a charge of +2", "r²SCAN+rVV10": -0.622, "r²SCAN": -0.609, "PBEsol": -0.635, "LDA": -0.68, "HSE06": -0.637}, {"member": "Ti in place of Ga, with a charge of +1", "r²SCAN+rVV10": -0.37, "r²SCAN": -0.363, "PBEsol": -0.372, "LDA": -0.408, "HSE06": -0.356}, {"member": "Y in place of Ga, neutral", "r²SCAN+rVV10": 0.031, "r²SCAN": 0.043, "PBEsol": -0.008, "LDA": -0.014, "HSE06": 0.047}, {"member": "Yb in place of Ga, neutral", "r²SCAN+rVV10": 0.004, "r²SCAN": 0.016, "PBEsol": -0.021, "LDA": -0.033, "HSE06": 0.031}, {"member": "Zn in place of Ga, with a charge of −1", "r²SCAN+rVV10": 0.059, "r²SCAN": 0.066, "PBEsol": 0.058, "LDA": 0.05, "HSE06": 0.073}, {"member": "Zr in place of Ga, with a charge of +1", "r²SCAN+rVV10": -0.439, "r²SCAN": -0.437, "PBEsol": -0.454, "LDA": -0.466, "HSE06": -0.45}, {"member": "a vacancy of Ga, with a charge of −3", "r²SCAN+rVV10": -0.901, "r²SCAN": -0.885, "PBEsol": -0.857, "LDA": -0.92, "HSE06": -0.887}], "agreement": {"margin": 0.02, "all methods": {"on_each_member's_sign": {"agree": 18, "disagree": 1, "too_close_to_tell": 4}, "on_each_pair's_order": {"agree": 235, "disagree": 3, "too_close_to_tell": 15}}, "r²SCAN against r²SCAN+rVV10": {"on_each_member's_sign": {"agree": 21, "disagree": 0, "too_close_to_tell": 2}, "on_each_pair's_order": {"agree": 243, "disagree": 0, "too_close_to_tell": 10}, "mean_difference": 0.00687, "mean_absolute_difference_as_percent_of_the_mean_size": 3.7, "mean_absolute_difference_in_changes_between_members_as_percent_of_their_mean_size": 2.5}, "PBEsol against r²SCAN+rVV10": {"on_each_member's_sign": {"agree": 20, "disagree": 0, "too_close_to_tell": 3}, "on_each_pair's_order": {"agree": 240, "disagree": 1, "too_close_to_tell": 12}, "mean_difference": -0.0215, "mean_absolute_difference_as_percent_of_the_mean_size": 11.0, "mean_absolute_difference_in_changes_between_members_as_percent_of_their_mean_size": 9.2}, "LDA against r²SCAN+rVV10": {"on_each_member's_sign": {"agree": 18, "disagree": 0, "too_close_to_tell": 5}, "on_each_pair's_order": {"agree": 241, "disagree": 1, "too_close_to_tell": 11}, "mean_difference": -0.0381, "mean_absolute_difference_as_percent_of_the_mean_size": 16.0, "mean_absolute_difference_in_changes_between_members_as_percent_of_their_mean_size": 8.2}, "HSE06 against r²SCAN+rVV10": {"on_each_member's_sign": {"agree": 21, "disagree": 0, "too_close_to_tell": 2}, "on_each_pair's_order": {"agree": 238, "disagree": 0, "too_close_to_tell": 15}, "mean_difference": 0.00983, "mean_absolute_difference_as_percent_of_the_mean_size": 6.8, "mean_absolute_difference_in_changes_between_members_as_percent_of_their_mean_size": 5.4}}}, {"quantity": "the highest climb to pass the defect, in the harder direction, less the clean wall's barrier, in eV", "methods_and_checks": ["Plane-wave PAW DFT at 0 K in the DFT code. The structures are r²SCAN+rVV10's, and the other methods are single points on those, scaled to their own lattices. These barriers are for a periodic cell, and none has been checked against a measurement. In AlN eight defects' effects on one changed by 100% of their mean size, on average, in a cell of twice the area. The wall was held flat, so that all the rows of atoms in one plane reverse together. A wall that moves row by row meets lower barriers."], "members": [{"member": "Al in place of Ga, neutral", "r²SCAN+rVV10": 0.101, "r²SCAN": 0.099, "PBEsol": 0.067, "LDA": 0.061, "HSE06": 0.088}, {"member": "B in place of Ga, neutral", "r²SCAN+rVV10": 0.175, "r²SCAN": 0.181, "PBEsol": 0.171, "LDA": 0.178, "HSE06": 0.19}, {"member": "Be in place of Ga, with a charge of −1", "r²SCAN+rVV10": 0.147, "r²SCAN": 0.148, "PBEsol": 0.131, "LDA": 0.139, "HSE06": 0.152}, {"member": "Ca in place of Ga, with a charge of −1", "r²SCAN+rVV10": 0.332, "r²SCAN": 0.347, "PBEsol": 0.294, "LDA": 0.28, "HSE06": 0.367}, {"member": "Cr in place of Ga, neutral", "note": "In LDA the filled and empty levels of one structure lie only 0.08 eV apart, so its charges may not be where they are named.", "r²SCAN+rVV10": 0.277, "r²SCAN": 0.273, "PBEsol": 0.274, "LDA": 0.293, "HSE06": 0.281}, {"member": "Fe in place of Ga, neutral", "r²SCAN+rVV10": 0.078, "r²SCAN": 0.076, "PBEsol": 0.077, "LDA": 0.086, "HSE06": 0.072}, {"member": "Gd in place of Ga, neutral", "r²SCAN+rVV10": 0.176, "r²SCAN": 0.18, "PBEsol": 0.141, "LDA": 0.162, "HSE06": 0.194}, {"member": "Ge in place of Ga, with a charge of +1", "r²SCAN+rVV10": 0.265, "r²SCAN": 0.267, "PBEsol": 0.199, "LDA": 0.2, "HSE06": 0.283}, {"member": "Hf in place of Ga, with a charge of +1", "r²SCAN+rVV10": 0.123, "r²SCAN": 0.122, "PBEsol": 0.119, "LDA": 0.121, "HSE06": 0.122}, {"member": "In in place of Ga, neutral", "r²SCAN+rVV10": 0.233, "r²SCAN": 0.243, "PBEsol": 0.22, "LDA": 0.225, "HSE06": 0.245}, {"member": "La in place of Ga, neutral", "r²SCAN+rVV10": 0.328, "r²SCAN": 0.332, "PBEsol": 0.265, "LDA": 0.284, "HSE06": 0.336}, {"member": "Lu in place of Ga, neutral", "r²SCAN+rVV10": 0.116, "r²SCAN": 0.103, "PBEsol": 0.108, "LDA": 0.125, "HSE06": 0.115}, {"member": "Mg in place of Ga, with a charge of −1", "r²SCAN+rVV10": 0.131, "r²SCAN": 0.137, "PBEsol": 0.126, "LDA": 0.119, "HSE06": 0.14}, {"member": "Nb in place of Ga, with a charge of +2", "r²SCAN+rVV10": 0.264, "r²SCAN": 0.262, "PBEsol": 0.243, "LDA": 0.248, "HSE06": 0.271}, {"member": "Sc in place of Ga, neutral", "r²SCAN+rVV10": 0.136, "r²SCAN": 0.126, "PBEsol": 0.131, "LDA": 0.151, "HSE06": 0.125}, {"member": "Si in place of Ga, with a charge of +1", "r²SCAN+rVV10": 0.54, "r²SCAN": 0.54, "PBEsol": 0.427, "LDA": 0.427, "HSE06": 0.538}, {"member": "Ta in place of Ga, with a charge of +2", "r²SCAN+rVV10": 0.269, "r²SCAN": 0.267, "PBEsol": 0.247, "LDA": 0.253, "HSE06": 0.272}, {"member": "Ti in place of Ga, with a charge of +1", "r²SCAN+rVV10": 0.158, "r²SCAN": 0.156, "PBEsol": 0.149, "LDA": 0.152, "HSE06": 0.163}, {"member": "Y in place of Ga, neutral", "r²SCAN+rVV10": 0.176, "r²SCAN": 0.16, "PBEsol": 0.164, "LDA": 0.187, "HSE06": 0.162}, {"member": "Yb in place of Ga, neutral", "r²SCAN+rVV10": 0.132, "r²SCAN": 0.119, "PBEsol": 0.124, "LDA": 0.142, "HSE06": 0.125}, {"member": "Zn in place of Ga, with a charge of −1", "r²SCAN+rVV10": 0.153, "r²SCAN": 0.158, "PBEsol": 0.143, "LDA": 0.138, "HSE06": 0.167}, {"member": "Zr in place of Ga, with a charge of +1", "r²SCAN+rVV10": 0.121, "r²SCAN": 0.114, "PBEsol": 0.116, "LDA": 0.136, "HSE06": 0.118}, {"member": "a vacancy of Ga, with a charge of −3", "r²SCAN+rVV10": 0.763, "r²SCAN": 0.743, "PBEsol": 0.714, "LDA": 0.755, "HSE06": 0.756}], "agreement": {"margin": 0.02, "all methods": {"on_each_member's_sign": {"agree": 23, "disagree": 0}, "on_each_pair's_order": {"agree": 189, "disagree": 3, "too_close_to_tell": 61}}, "r²SCAN against r²SCAN+rVV10": {"on_each_member's_sign": {"agree": 23, "disagree": 0}, "on_each_pair's_order": {"agree": 211, "disagree": 0, "too_close_to_tell": 42}, "mean_difference": -0.00178, "mean_absolute_difference_as_percent_of_the_mean_size": 2.8, "mean_absolute_difference_in_changes_between_members_as_percent_of_their_mean_size": 6.4}, "PBEsol against r²SCAN+rVV10": {"on_each_member's_sign": {"agree": 23, "disagree": 0}, "on_each_pair's_order": {"agree": 201, "disagree": 1, "too_close_to_tell": 51}, "mean_difference": -0.0237, "mean_absolute_difference_as_percent_of_the_mean_size": 10.5, "mean_absolute_difference_in_changes_between_members_as_percent_of_their_mean_size": 18.1}, "LDA against r²SCAN+rVV10": {"on_each_member's_sign": {"agree": 23, "disagree": 0}, "on_each_pair's_order": {"agree": 198, "disagree": 2, "too_close_to_tell": 53}, "mean_difference": -0.0144, "mean_absolute_difference_as_percent_of_the_mean_size": 9.7, "mean_absolute_difference_in_changes_between_members_as_percent_of_their_mean_size": 21.1}, "HSE06 against r²SCAN+rVV10": {"on_each_member's_sign": {"agree": 23, "disagree": 0}, "on_each_pair's_order": {"agree": 213, "disagree": 0, "too_close_to_tell": 40}, "mean_difference": 0.00383, "mean_absolute_difference_as_percent_of_the_mean_size": 4.2, "mean_absolute_difference_in_changes_between_members_as_percent_of_their_mean_size": 8.9}}}]}